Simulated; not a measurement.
{"formula": "FrGdGeS4", "space_group": "P2_12_12_1", "property": "magnetic ground state among collinear orders", "method": {"name": "r²SCAN+rVV10", "program": "dft", "known_error": "On compounds whose moments are Gd's in our tests, it told rightly whether a magnet has a net moment or is an antiferromagnet in 74 of 88, and gave a net moment to 14 of the 68 antiferromagnets."}, "notes": ["The moments are spins alone, and a site's is that within a sphere whose radius is about 0.4 of its atom's shortest bond.", "The values with spin–orbit coupling rest on a further run, with no atom moved and the spins started along c. All the others leave it out.", "Nearly all the compounds of Fr from which the hull is built are copies of like elements' compounds, so a missing competing phase is likelier than usual.", "The gap in r²SCAN+rVV10 is typically 20 to 30% too narrow, by our tests."], "caution": "Some of these results are doubtful; see the notes after them.", "structure": {"cell": {"a": 6.438, "b": 6.774, "c": 17.965}, "sites": [["Fr", "4a", -0.0015, 0.0093, 0.0306], ["Gd", "4a", 0.207, 0.0172, 0.7722], ["Ge", "4a", 0.2094, 0.5196, 0.167], ["S", "4a", 0.0623, 0.0149, 0.4058], ["S", "4a", 0.0594, 0.2428, 0.6475], ["S", "4a", 0.0982, 0.7508, 0.6558], ["S", "4a", 0.1017, 0.5825, 0.2813]], "relaxed_in": "r²SCAN+rVV10", "starting_structure": "a guess, made by putting other elements into another crystal's structure, with its cell estimated from like compounds, by learned potentials and a fit to DFT's volumes"}, "values": {"magnetic_order": "antiferromagnetic", "kind_of_order_is_decided_in_this_method": false, "net_moment_μB_per_formula_unit": 0.0, "site_moments_μB": {"Gd": [6.98, -6.98]}, "with_spin_orbit": {"sizes_of_spin_moments_μB": {"Gd": 6.95}}, "without_it_on_the_same_k_points": {"sizes_of_spin_moments_μB": {"Gd": 6.98}}, "list_of_orders": [{"order": "the ground state's order (spins opposed in all of the Gd–Gd pairs at 4.38 Å and none at 9.00 Å)", "energy_meV_per_magnetic_atom": -0.3}, {"order": "spins opposed in all of the Gd–Gd pairs at 4.38 Å and all at 9.00 Å", "energy_meV_per_magnetic_atom": -0.3}, {"order": "spins opposed in all of the Gd–Gd pairs at 4.38 Å and half at 9.00 Å", "energy_meV_per_magnetic_atom": -0.3}, {"order": "spins opposed in half of the Gd–Gd pairs at 4.38 Å and none at 9.00 Å", "energy_meV_per_magnetic_atom": -0.2}, {"order": "parallel spins", "energy_meV_per_magnetic_atom": 0}]}, "ground_state": {"method": "r²SCAN+rVV10", "program": "dft", "energy_above_hull_meV_per_atom": 0}, "notes_on_the_results": {"notes": ["By their coarse meshes of k-points, the list's energies can be several meV off.", "The lowest orders that were compared lie within 1 meV per magnetic atom of each other, so in this method the crystal would order only below about 10 K, if at all, unless other pairs of spins couple more strongly.", "The magnetic order is undecided, since the lowest states are too close to rank with confidence. One of them has a net moment of 3.5 μB per formula unit, and the values are for another. Spins are opposed in all of the Gd–Gd pairs at 4.38 Å and in all at 5.13 Å. The spins form alternating (010) layers, 3.4 Å apart.", "This is the lowest state found from 15 collinear starts. The list's distances and energies, per Gd, are from rougher runs with fewer k-points, on the structure relaxed from parallel spins. With the full k-points, and relaxed only where that promised a gain, this state lies 0.3 meV per Gd below parallel spins. Relaxing this order promised next to no gain, so its structure is the one to which the parallel start relaxed. The gap depends on the order: in r²SCAN+rVV10 and on the same k-points, another state, with a net moment of 3.5 μB per formula unit, has a gap that is 0.07 eV narrower. The list leaves out further states, from −0.2 up."]}}